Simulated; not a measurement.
{"reaction": "YCp3 + HCl → YCp2Cl + CpH", "what": "Protolysis in the gas: the Cl of HCl takes the place of Cp on Y, and that leaves with its H.", "abbreviations": {"CpH": "cyclopentadiene, C5H6", "Cp": "cyclopentadienyl, C5H5"}, "about": "One reaction of two uncharged molecules in the gas. The first is a precursor for atomic layer or chemical vapour deposition, a fragment of one or the product of its earlier exchanges, and the other a co-reactant, etchant, by-product or radical that it may meet. Such reactions run where doses overlap, and are only analogues of those on a surface. The reaction was listed by rule, so the same pair may react faster in another way, and its molecules may never have been made. Each is taken as a monomer, though some, such as BH3 and many of Al's, dimerise. Formulas show which atoms are joined, and no multiple bonds.", "method": {"program": "PySCF 2.15.1, in Gaussian basis sets with density fitting. Elements beyond Kr have scalar-relativistic core potentials, and lighter ones no relativity.", "search": "The learned potential OrbMol-v2 searched each molecule's shapes, conformers and spins. It sought the path from random guesses with the bonds half made, and by drawing the free molecules together, and followed each saddle down on both sides. Isomers of one complex are taken to interconvert freely.", "structures": "The lowest few forms of each molecule and the lowest path's saddles were relaxed in ωB97X-D3(BJ), in def2-TZVP with def2-SVP on C and H. So were that path's intermediates, and the reactants' complex and the deepest one where the potential binds them by over 34 kJ/mol, in one whole spin. That functional also gave the harmonic vibrations (by finite differences), the dipoles, the Mayer bond orders and the Hirshfeld charges, whose free atoms are spherical, spin-restricted Hartree–Fock ones.", "energies": "Single points on those structures in def2-TZVPD, with no counterpoise correction. ωB97M-V is the main method, and each molecule has the spin that is lowest in it. Open shells are unrestricted, and so is a singlet saddle, pair's complex or molecule with a partly filled d shell, where ωB97X-D3(BJ) finds that lower. Those states were tested for stability only in that functional, from which the others start. The d⁰ molecules of Cr, Ru and Os were tested too, unless a doubt says otherwise, but are taken as open shells only where all four functionals prefer that by 8 kJ/mol or more, since exact exchange favours it. Other singlet molecules are restricted and untested. r²SCAN has no exact exchange, and usually puts barriers too low. Spin–orbit coupling is left out, but for the levels of free O, OH and halogen atoms, which are from separate first-order PBE0 runs in our DFT code.", "thermal_terms": "Ideal gases at 1 bar, of rigid rotors with unscaled harmonic vibrations, each in one conformer. The entropy of modes under about 100 cm⁻¹ is damped by Grimme's formula. All the methods share these terms.", "rates": "Transition-state theory from the free reactants over each saddle, with Eckart's tunnelling. That is in series with their meeting, as hard spheres 5 Å across, and with the products' parting, by detailed balance with such a meeting (or for a single product, with its falling apart at kT/h). They're forward rates, in the limit of high pressure, with any complex in a steady state. An error of 10 kJ/mol changes one eightfold at 300 °C. The shared entropies' error can be tenfold too, and isn't in the spread."}, "known_errors": ["Against measurements on small molecules, ωB97M-V missed three of our five marks. Its reaction enthalpies are off by 7 kJ/mol on average (8%) in 27 cases with no transition metal, which passed, and by 20 (24%) in 14 with one, which missed. Its 16 rates of abstraction are off threefold on average, which passed. Its 12 other rates are off twentyfold, and their changes between like cases by 106%, which missed. The worst are its only two of transition metals: Ti(NMe2)4 with NH3 is ten million times too slow, for no known reason, and Fe(CO)4 with H2, which changes spin, 20,000 times too fast. Its 20 activation energies are off by 7 kJ/mol (42%), which missed. In that order CCSD(T), which lacks that Ti case, is off by 6%, 16%, elevenfold, eightfold and 21%. Four more cases have no calculated rate. Nearly all the rates are of silanes and germanes, and none is of Mo, W, Ru, Rh or Ir, nor of an exchange between centres, a silylation, an addition to an oxo or a transfer of O.", "In 47 random cases with a rate, most of them small, a separate search from other random starts gave one over ten times higher in 1 (2%), by 300,000 times, and over ten times lower in 2.", "DFT refines only the potential's lowest saddle for a stage, unless that fails. "], "molecules": {"YCp3": {"spin": "singlet", "reacting_bonds": ["Y–C 2.64 Å, order 0.29; summed over that group's 5 donor atoms, 1.49"], "charges_e": ["Y +0.56"], "dipole_D": 0.02, "symmetry_number": 3}, "HCl": {"spin": "singlet", "reacting_bonds": ["H–Cl 1.28 Å, order 0.99"], "dipole_D": 1.26, "symmetry_number": 1}, "YCp2Cl": {"spin": "singlet", "reacting_bonds": ["Y–Cl 2.50 Å, order 0.95"], "charges_e": ["Y +0.59"], "dipole_D": 3.57, "symmetry_number": 1}, "CpH": {"spin": "singlet", "reacting_bonds": ["H–C 1.11 Å, order 0.92"], "dipole_D": 0.49, "symmetry_number": 2}}, "reaction_enthalpy_at_298_K_kJ_mol": {"ωB97M-V": -44.7, "PW6B95-D3(BJ)": -37.4, "PBE0-D3(BJ)": -49.6, "r²SCAN-D4": -50.2, "range": "12.8 kJ/mol, 28% of their mean size", "signs": "agree"}, "of_which_zero_point_kJ_mol": 6.8, "reaction_entropy_at_298_K_J_mol_K": 69.0, "ωB97M-V_reaction_free_energy_at_1_bar_kJ_mol": {"100 °C": -70.2, "200 °C": -76.4, "300 °C": -82.4, "400 °C": -88.2}, "paths": [{"whole_spin": "singlet", "tries": 256, "path": "The lowest found. A lower one may exist.", "stages": [{"saddle_between": "the reactants' complex and the products' complex, by descents on the potential, whose saddle is like this one", "imaginary_mode_cm-1": "852i", "enthalpy_over_the_free_reactants_at_298_K_kJ_mol": {"ωB97M-V": -5.3, "PW6B95-D3(BJ)": -13.1, "PBE0-D3(BJ)": -20.9, "r²SCAN-D4": -30.1, "range": "24.8 kJ/mol, 143% of their mean size", "signs": "agree"}, "of_which_zero_point_kJ_mol": -1.1, "entropy_at_298_K_J_mol_K": -134.5, "parting": ["Y–C 2.72 Å, order 0.24; summed over that group's 5 donor atoms, 1.02", "H–Cl 1.48 Å, order 0.55"], "forming": ["Y–Cl 2.79 Å, order 0.47", "H–C 1.52 Å, order 0.29"], "charge_on_the_first_reactants_atoms_e": 0.03, "structure_Å": "Y 0.00 0.00 0.00; C 1.22 1.00 -2.13; H 2.30 0.91 -2.16; C 0.29 0.05 -2.63; H 0.54 -0.88 -3.13; C -1.01 0.56 -2.40; H -1.95 0.08 -2.68; C -0.89 1.79 -1.72; H -1.72 2.44 -1.41; C 0.49 2.08 -1.58; H 0.92 2.97 -1.13; C 0.07 0.24 2.68; H -0.21 -0.61 3.29; C -0.80 1.25 2.19; H -1.87 1.32 2.39; C -0.03 2.19 1.46; H -0.40 3.09 0.99; C 1.32 1.74 1.46; H 2.16 2.23 0.99; C 1.37 0.54 2.22; H 2.27 -0.05 2.41; C -2.27 -1.49 -0.24; H -3.11 -0.91 -0.60; C -1.90 -1.67 1.13; H -2.41 -1.23 1.99; C -0.78 -2.50 1.19; H -0.25 -2.81 2.09; C -0.40 -2.83 -0.16; H 0.17 -3.72 -0.44; C -1.38 -2.23 -1.03; H -1.40 -2.33 -2.11; Cl 2.30 -1.55 -0.27; H 0.98 -2.23 -0.29"}], "lowest_complexes_found": [{"what": "the products' complex", "enthalpy_over_the_free_reactants_at_298_K_kJ_mol": {"ωB97M-V": -106.6, "PW6B95-D3(BJ)": -99.9, "PBE0-D3(BJ)": -106.5, "r²SCAN-D4": -109.3, "range": "9.4 kJ/mol, 9% of their mean size", "signs": "agree"}, "entropy_at_298_K_J_mol_K": -111.6, "parting": ["Y–C 2.84 Å, order 0.19; summed over that group's 5 donor atoms, 0.31", "H–Cl 2.93 Å, order 0.00"], "forming": ["Y–Cl 2.52 Å, order 0.94", "H–C 1.11 Å, order 0.90"], "charge_on_the_first_reactants_atoms_e": 0.29}]}], "rates": {"°C": [100, 200, 300, 400], "log10_rate_constant_cm3_per_molecule_and_s": {"ωB97M-V": [-12.7, -12.7, -12.6, -12.6], "PW6B95-D3(BJ)": [-11.6, -11.8, -11.9, -12.0], "PBE0-D3(BJ)": [-10.6, -11.0, -11.2, -11.4], "r²SCAN-D4": [-9.6, -10.1, -10.4, -10.7], "range": [3.1, 2.6, 2.2, 1.9]}, "ωB97M-V_log10_chance_per_collision": [-3.3, -3.3, -3.3, -3.3], "ωB97M-V_limited_at_300_°C_by": "a saddle", "ωB97M-V_tunnelling_factor_at_the_highest_saddle": [1.0, 1.0, 1.0, 1.0]}, "doubts": ["Some of these results are doubtful; see the notes after them."], "notes_on_the_results": {"doubts": ["Its highest saddle lies below the free reactants in electronic energy, where transition-state theory overstates the rate. No barrier was sought on the way into the complex before it."]}, "run_times": ["search over shapes, conformers and spins, with the learned potential OrbMol-v2 (31 atoms): 227 s on 16 vCPUs (AMD EPYC).", "ωB97X-D3(BJ) relaxations and vibrations, and single points in four functionals, in PySCF (31 atoms): 5,385 s on 16 vCPUs (AMD EPYC).", "search over shapes, conformers and spins, with the learned potential OrbMol-v2, 3 runs (2 to 22 atoms): 10 to 114 s each on 4 vCPUs (AMD EPYC, Intel Xeon).", "ωB97X-D3(BJ) relaxations and vibrations, and single points in four functionals, in PySCF, 2 runs (2 to 11 atoms): 8 to 154 s each on 4 vCPUs (AMD EPYC).", "ωB97X-D3(BJ) relaxations and vibrations, and single points in four functionals, in PySCF (22 atoms): 2,425 s on 8 vCPUs (AMD EPYC).", "search for a reaction's path, with the learned potential OrbMol-v2, 2 runs (33 atoms): 2,960 to 2,973 s each on 16 vCPUs (AMD EPYC).", "ωB97X-D3(BJ) saddle search and vibrations, and single points in four functionals, in PySCF (33 atoms): 4,305 s on 16 vCPUs (AMD EPYC).", "ωB97X-D3(BJ) relaxation of a complex, its vibrations, and single points in four functionals, in PySCF (33 atoms): 6,279 s on 16 vCPUs (Intel Xeon)."]}